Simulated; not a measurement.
{"series": "Thermal ALD on C49-TiSi₂(021) with SiH2Cl2", "what_changes": "the metal's precursor", "about": "These values are gathered from the members' own records, and the series may have further members that aren't given here. A pair of members is compared in the methods that have both. The methods disagree on it if two put it in opposite orders, each by more than any stated margin, and it's otherwise too close to tell if one is within that margin. Signs are counted likewise. A percentage is null where the mean size is within the margin. Agreement between methods doesn't show that they're right.", "quantities": [{"quantity": "the lowest temperature at which the precursor by itself goes on depositing its metal, or a carbide, nitride, oxide or phosphide of it, in K", "methods_and_checks": ["Our own mean-field simulations of thermal ALD on one face of the film, every 25 °C from 50 to 650 °C, with rate constants from plane-wave DFT: rev-vdW-DF2's structures and vibrations, and each functional's single points. Doses are 10 Pa of the precursor for 2 s and 100 Pa of each co-reactant for 10 s. optB88-vdW is close kin to rev-vdW-DF2, and RPBE has no dispersion, which can give a molecule a false barrier to landing. The model has only the film's own surface and buries free carbon only where a quantity says so, so it can miss the decomposition that ends a real window. It assumes that by-products never return, so that an uphill cycle can run, that a dose of Si or B limits itself, and that just one layer of a compound film can react in a cycle, and mixes freely. It also assumes that H and a co-reactant's own species don't crowd the precursor's, though in DFT's layers they do. Many windows rest on that, so a note gives rev-vdW-DF2's value with shared crowding where it differs. Each cycle has its own list of steps, whose choice can change a carbon-bearing precursor's growth hundreds of times, and decide whether there is any. A full layer can jam, since a step's products need their whole size in it, which can give a false lack of growth. Growth can be very sensitive to those sizes: making one residue 7% smaller cut one cycle's a hundredfold, and giving fragments that differ only in H their own sizes, in place of one, moved some onsets by over 200 K, in several functionals alike. Growth counts as the film's where it's near its composition, the precursor doesn't go on depositing with its residues, and no one foreign solid stays favoured, with over one atom a nm² of its foreign elements on the face, through all the doses (in unlimited growth, the precursor's) of the last cycle, or of most of the last ones where they swing. One usually is after some dose, so a real film may be impure. Growth doesn't count as self-limited where a longer dose of the precursor, or of a co-reactant with Al or Zn, was found to raise the deposit steeply, to several layers. All four functionals put every checked deposition from a halide, a carbonyl or RuO4 too far uphill, by about half of its enthalpy's mean size, so a lack of growth, or etching, may be false even where they agree. This model missed our pass mark against published processes (70% of each outcome right, and temperatures within 50 K, better than guessing their median and 75% in order). So did an earlier version, whose cases guided its changes. It ran at its own doses, on flat faces, and is fitted to no case, but wasn't built blind to any. Growth counted, self-limited or not, at any temperature that the paper tried, unless one foreign solid stayed favoured. The figures are rev-vdW-DF2's. Its new cases are too few for a pass. Of 6 processes that grew the metal, it grew it in 3, but all of those are just old cases with one more dose. In 6 that grew an oxide or a nitride, it grew no metal, but nothing else either. For 7 precursors, its temperatures of decomposition were a mean 219 K from the published ones (42% of the absolute temperature; +162 K with its sign), or 120 K (23%; +40 K) if their carbon can become graphite, against 85 K for guessing their median. Many of the published ones are only upper bounds, and one is disputed. On the old cases, which are no test of the changes, it grew the metal in 19 of the 24 that did (RPBE in 4, and rev-vdW-DF2 in 2 if every adsorbate crowds every other), and wrongly in 3 of the 11 that didn't. It was off by 78 K (16%; +58 K) in 18 lowest reported temperatures of growth, against 47 K for guessing, and by 267 K (50%; +255 K) in 8 of decomposition, or 126 K (24%; +37 K) with graphite, against 86 K. Temperatures outside 50 to 650 °C count as those ends, and without graphite 9 of the 15 precursors didn't decompose below 650 °C. Most of the processes that grew the metal burn the ligands of Ru, Rh or Ir, and none confirms the model's growth from a chloride, or of a silicide or an aluminide. The model also missed our pass mark on published processes for Co, Cu, Ni, Pt, W and four nitrides, with no silicide or aluminide among them. They were listed beforehand, but the model was then changed after runs on closely related cycles, and a few weren't calculated. In rev-vdW-DF2 it grew the metal in 13 of 15 that did (7 if every adsorbate crowds every other, and 4 in RPBE), though two of those were only a Cu precursor's own decomposition. The count stayed at 13 until more of nitrogen's steps were added, which made it 14, but that came after these results had been seen, so the gain is no test. It grew the metal in just 2 of 12 more that had been set aside as poorer tests. It grew a conducting nitride in 2 of 10 that did, and only from 450 °C. Of 28 that gave an oxide, another nitride or nothing, it wrongly grew the conductor in 11 (4 with that crowding), and nothing in 14. With O₂ or O₃ as the only co-reactant, all 12 processes of Co, Cu, Ni and W really gave oxides, but it gave the metal in 7. It was off by a mean 122 K (23% of the absolute temperature; +89 K with its sign) in 11 lowest reported temperatures of growth, most of all on the nitrides, against 79 K for guessing their median. In 11 temperatures of decomposition, many only bounds and none on Cu or Ni, it was off by 264 K (51%; +264 K), or 135 K (26%; +84 K) with graphite, against 66 K. Those figures count as 650 °C the 2 that didn't grow below that, and the 7 that didn't decompose (1 with graphite)."], "members": [{"member": "Ti(C6H6)2", "note": "No temperature can be given in r²SCAN+rVV10 and RPBE. With shared crowding, 823 K. Any metal from the precursor by itself grows at this compound face's rates, though it would soon cover the face, so such growth may be false. The precursor's carbon has no sink in the model's main runs, so any that stays shuts the face, and limits the growth by assumption. A lack of deposition by the precursor alone, or a window's upper end, is therefore no sign that it's stable. In the other limit, if its carbon can also become graphite with no barrier, which may be too easy, the precursor alone first goes on depositing at 400 °C in rev-vdW-DF2. Only bare C atoms and chains become graphite, so any other fragments can jam the face, and delay that by over 100 K.", "rev-vdW-DF2": 898.0, "optB88-vdW": 798.0}, {"member": "Ti(CH3)2Cp2", "note": "No temperature can be given in rev-vdW-DF2, r²SCAN+rVV10, optB88-vdW and RPBE. The precursor's carbon has no sink in the model's main runs, so any that stays shuts the face, and limits the growth by assumption. A lack of deposition by the precursor alone, or a window's upper end, is therefore no sign that it's stable. In the other limit, if its carbon can also become graphite with no barrier, which may be too easy, the precursor alone first goes on depositing at 500 °C in rev-vdW-DF2. Only bare C atoms and chains become graphite, so any other fragments can jam the face, and delay that by over 100 K."}, {"member": "Ti(CH3)Cl3", "note": "No temperature can be given in rev-vdW-DF2, r²SCAN+rVV10, optB88-vdW and RPBE. With shared crowding, 598 K. The precursor's carbon has no sink in the model's main runs, so any that stays shuts the face, and limits the growth by assumption. A lack of deposition by the precursor alone, or a window's upper end, is therefore no sign that it's stable. In the other limit, if its carbon can also become graphite with no barrier, which may be too easy, the precursor alone first goes on depositing at 200 °C in rev-vdW-DF2. Only bare C atoms and chains become graphite, so any other fragments can jam the face, and delay that by over 100 K. In optB88-vdW the equations couldn't be integrated at some temperatures up to 400 °C, which count as giving no growth. Near or below the simulated amounts of Cl*, DFT's layers rebuild the face or react, so their saturation is unsure, and a real face may go on reacting."}, {"member": "Ti(CH3CH(CH3)O)4", "note": "No temperature can be given in RPBE. With shared crowding, 648 K. Any metal from the precursor by itself grows at this compound face's rates, though it would soon cover the face, so such growth may be false. The precursor's carbon has no sink in the model's main runs, so any that stays shuts the face, and limits the growth by assumption. A lack of deposition by the precursor alone, or a window's upper end, is therefore no sign that it's stable. In the other limit, if its carbon can also become graphite with no barrier, which may be too easy, the precursor alone first goes on depositing at 200 °C in rev-vdW-DF2. Only bare C atoms and chains become graphite, so any other fragments can jam the face, and delay that by over 100 K.", "rev-vdW-DF2": 598.0, "r²SCAN+rVV10": 648.0, "optB88-vdW": 698.0}, {"member": "Ti(N(CH3)2)2Cl2", "note": "No temperature can be given in RPBE. With shared crowding, 798 K. Any metal from the precursor by itself grows at this compound face's rates, though it would soon cover the face, so such growth may be false. The precursor's carbon has no sink in the model's main runs, so any that stays shuts the face, and limits the growth by assumption. A lack of deposition by the precursor alone, or a window's upper end, is therefore no sign that it's stable. Only bare C atoms and chains become graphite, so any other fragments can jam the face, and delay that by over 100 K.", "rev-vdW-DF2": 548.0, "r²SCAN+rVV10": 598.0, "optB88-vdW": 548.0}, {"member": "Ti(N(CH3)2)3Cp", "note": "No temperature can be given in rev-vdW-DF2, r²SCAN+rVV10, optB88-vdW and RPBE. The precursor's carbon has no sink in the model's main runs, so any that stays shuts the face, and limits the growth by assumption. A lack of deposition by the precursor alone, or a window's upper end, is therefore no sign that it's stable. In the other limit, if its carbon can also become graphite with no barrier, which may be too easy, the precursor alone first goes on depositing at 575 °C in rev-vdW-DF2. Only bare C atoms and chains become graphite, so any other fragments can jam the face, and delay that by over 100 K."}, {"member": "Ti(N(CH3)2)4", "note": "No temperature can be given in rev-vdW-DF2, r²SCAN+rVV10, optB88-vdW and RPBE. The precursor's carbon has no sink in the model's main runs, so any that stays shuts the face, and limits the growth by assumption. A lack of deposition by the precursor alone, or a window's upper end, is therefore no sign that it's stable. In the other limit, if its carbon can also become graphite with no barrier, which may be too easy, the precursor alone first goes on depositing at 600 °C in rev-vdW-DF2. Only bare C atoms and chains become graphite, so any other fragments can jam the face, and delay that by over 100 K."}, {"member": "TiBr4", "note": "None up to 923 K in rev-vdW-DF2, r²SCAN+rVV10, optB88-vdW and RPBE."}, {"member": "TiCl4", "note": "None up to 923 K in rev-vdW-DF2, r²SCAN+rVV10, optB88-vdW and RPBE. Near or below the simulated amounts of Cl*, DFT's layers rebuild the face or react, so their saturation is unsure, and a real face may go on reacting."}, {"member": "TiCpCl3", "note": "No temperature can be given in rev-vdW-DF2, r²SCAN+rVV10, optB88-vdW and RPBE. The precursor's carbon has no sink in the model's main runs, so any that stays shuts the face, and limits the growth by assumption. A lack of deposition by the precursor alone, or a window's upper end, is therefore no sign that it's stable. In the other limit, if its carbon can also become graphite with no barrier, which may be too easy, the precursor alone first goes on depositing at 475 °C in rev-vdW-DF2. Only bare C atoms and chains become graphite, so any other fragments can jam the face, and delay that by over 100 K. Near or below the simulated amounts of Cl*, DFT's layers rebuild the face or react, so their saturation is unsure, and a real face may go on reacting."}, {"member": "TiF4", "note": "None up to 923 K in rev-vdW-DF2, r²SCAN+rVV10, optB88-vdW and RPBE. TiF3 leaves as fast as its vapour pressure in the model allows at 375 to 400 °C in r²SCAN+rVV10; 325 to 350 °C in optB88-vdW. That rate is an upper bound, and the pressure can be several powers of ten off, so any etching, onset or end of growth there is unsure."}, {"member": "TiI4", "note": "None up to 923 K in rev-vdW-DF2, r²SCAN+rVV10, optB88-vdW and RPBE."}], "agreement": {"margin": 25.0, "all methods": {"on_each_member's_sign": {"agree": 3, "disagree": 0}, "on_each_pair's_order": {"agree": 3, "disagree": 0}}, "optB88-vdW against rev-vdW-DF2": {"on_each_member's_sign": {"agree": 3, "disagree": 0}, "on_each_pair's_order": {"agree": 3, "disagree": 0}, "mean_difference": 0.0, "mean_absolute_difference_as_percent_of_the_mean_size": 9.8, "mean_absolute_difference_in_changes_between_members_as_percent_of_their_mean_size": 57.1}, "r²SCAN+rVV10 against rev-vdW-DF2": {"on_each_member's_sign": {"agree": 2, "disagree": 0}, "on_each_pair's_order": {"agree": 1, "disagree": 0}, "mean_difference": 50.0, "mean_absolute_difference_as_percent_of_the_mean_size": 8.7, "mean_absolute_difference_in_changes_between_members_as_percent_of_their_mean_size": 0.0}}}, {"quantity": "the lowest temperature at which one dose of the precursor by itself leaves a C atom a nm² in broken ligands, in K", "methods_and_checks": ["Our own mean-field simulations of thermal ALD on one face of the film, every 25 °C from 50 to 650 °C, with rate constants from plane-wave DFT: rev-vdW-DF2's structures and vibrations, and each functional's single points. Doses are 10 Pa of the precursor for 2 s and 100 Pa of each co-reactant for 10 s. optB88-vdW is close kin to rev-vdW-DF2, and RPBE has no dispersion, which can give a molecule a false barrier to landing. The model has only the film's own surface and buries free carbon only where a quantity says so, so it can miss the decomposition that ends a real window. It assumes that by-products never return, so that an uphill cycle can run, that a dose of Si or B limits itself, and that just one layer of a compound film can react in a cycle, and mixes freely. It also assumes that H and a co-reactant's own species don't crowd the precursor's, though in DFT's layers they do. Many windows rest on that, so a note gives rev-vdW-DF2's value with shared crowding where it differs. Each cycle has its own list of steps, whose choice can change a carbon-bearing precursor's growth hundreds of times, and decide whether there is any. A full layer can jam, since a step's products need their whole size in it, which can give a false lack of growth. Growth can be very sensitive to those sizes: making one residue 7% smaller cut one cycle's a hundredfold, and giving fragments that differ only in H their own sizes, in place of one, moved some onsets by over 200 K, in several functionals alike. Growth counts as the film's where it's near its composition, the precursor doesn't go on depositing with its residues, and no one foreign solid stays favoured, with over one atom a nm² of its foreign elements on the face, through all the doses (in unlimited growth, the precursor's) of the last cycle, or of most of the last ones where they swing. One usually is after some dose, so a real film may be impure. Growth doesn't count as self-limited where a longer dose of the precursor, or of a co-reactant with Al or Zn, was found to raise the deposit steeply, to several layers. All four functionals put every checked deposition from a halide, a carbonyl or RuO4 too far uphill, by about half of its enthalpy's mean size, so a lack of growth, or etching, may be false even where they agree. This model missed our pass mark against published processes (70% of each outcome right, and temperatures within 50 K, better than guessing their median and 75% in order). So did an earlier version, whose cases guided its changes. It ran at its own doses, on flat faces, and is fitted to no case, but wasn't built blind to any. Growth counted, self-limited or not, at any temperature that the paper tried, unless one foreign solid stayed favoured. The figures are rev-vdW-DF2's. Its new cases are too few for a pass. Of 6 processes that grew the metal, it grew it in 3, but all of those are just old cases with one more dose. In 6 that grew an oxide or a nitride, it grew no metal, but nothing else either. For 7 precursors, its temperatures of decomposition were a mean 219 K from the published ones (42% of the absolute temperature; +162 K with its sign), or 120 K (23%; +40 K) if their carbon can become graphite, against 85 K for guessing their median. Many of the published ones are only upper bounds, and one is disputed. On the old cases, which are no test of the changes, it grew the metal in 19 of the 24 that did (RPBE in 4, and rev-vdW-DF2 in 2 if every adsorbate crowds every other), and wrongly in 3 of the 11 that didn't. It was off by 78 K (16%; +58 K) in 18 lowest reported temperatures of growth, against 47 K for guessing, and by 267 K (50%; +255 K) in 8 of decomposition, or 126 K (24%; +37 K) with graphite, against 86 K. Temperatures outside 50 to 650 °C count as those ends, and without graphite 9 of the 15 precursors didn't decompose below 650 °C. Most of the processes that grew the metal burn the ligands of Ru, Rh or Ir, and none confirms the model's growth from a chloride, or of a silicide or an aluminide. The model also missed our pass mark on published processes for Co, Cu, Ni, Pt, W and four nitrides, with no silicide or aluminide among them. They were listed beforehand, but the model was then changed after runs on closely related cycles, and a few weren't calculated. In rev-vdW-DF2 it grew the metal in 13 of 15 that did (7 if every adsorbate crowds every other, and 4 in RPBE), though two of those were only a Cu precursor's own decomposition. The count stayed at 13 until more of nitrogen's steps were added, which made it 14, but that came after these results had been seen, so the gain is no test. It grew the metal in just 2 of 12 more that had been set aside as poorer tests. It grew a conducting nitride in 2 of 10 that did, and only from 450 °C. Of 28 that gave an oxide, another nitride or nothing, it wrongly grew the conductor in 11 (4 with that crowding), and nothing in 14. With O₂ or O₃ as the only co-reactant, all 12 processes of Co, Cu, Ni and W really gave oxides, but it gave the metal in 7. It was off by a mean 122 K (23% of the absolute temperature; +89 K with its sign) in 11 lowest reported temperatures of growth, most of all on the nitrides, against 79 K for guessing their median. In 11 temperatures of decomposition, many only bounds and none on Cu or Ni, it was off by 264 K (51%; +264 K), or 135 K (26%; +84 K) with graphite, against 66 K. Those figures count as 650 °C the 2 that didn't grow below that, and the 7 that didn't decompose (1 with graphite)."], "members": [{"member": "Ti(C6H6)2", "note": "None up to 923 K in RPBE. With shared crowding, 648 K. Any metal from the precursor by itself grows at this compound face's rates, though it would soon cover the face, so such growth may be false. The precursor's carbon has no sink in the model's main runs, so any that stays shuts the face, and limits the growth by assumption. A lack of deposition by the precursor alone, or a window's upper end, is therefore no sign that it's stable. In the other limit, if its carbon can also become graphite with no barrier, which may be too easy, the precursor alone first goes on depositing at 400 °C in rev-vdW-DF2. Only bare C atoms and chains become graphite, so any other fragments can jam the face, and delay that by over 100 K.", "rev-vdW-DF2": 623.0, "r²SCAN+rVV10": 673.0, "optB88-vdW": 673.0}, {"member": "Ti(CH3)2Cp2", "note": "None up to 923 K in RPBE. Perhaps lower in rev-vdW-DF2, r²SCAN+rVV10 and optB88-vdW. The precursor's carbon has no sink in the model's main runs, so any that stays shuts the face, and limits the growth by assumption. A lack of deposition by the precursor alone, or a window's upper end, is therefore no sign that it's stable. In the other limit, if its carbon can also become graphite with no barrier, which may be too easy, the precursor alone first goes on depositing at 500 °C in rev-vdW-DF2. Only bare C atoms and chains become graphite, so any other fragments can jam the face, and delay that by over 100 K.", "rev-vdW-DF2": 323.0, "r²SCAN+rVV10": 323.0, "optB88-vdW": 323.0}, {"member": "Ti(CH3)Cl3", "note": "None up to 923 K in RPBE. Perhaps lower in rev-vdW-DF2, r²SCAN+rVV10 and optB88-vdW. With shared crowding, 473 K. The precursor's carbon has no sink in the model's main runs, so any that stays shuts the face, and limits the growth by assumption. A lack of deposition by the precursor alone, or a window's upper end, is therefore no sign that it's stable. In the other limit, if its carbon can also become graphite with no barrier, which may be too easy, the precursor alone first goes on depositing at 200 °C in rev-vdW-DF2. Only bare C atoms and chains become graphite, so any other fragments can jam the face, and delay that by over 100 K. In optB88-vdW the equations couldn't be integrated at some temperatures up to 400 °C, which count as giving no growth. Near or below the simulated amounts of Cl*, DFT's layers rebuild the face or react, so their saturation is unsure, and a real face may go on reacting.", "rev-vdW-DF2": 323.0, "r²SCAN+rVV10": 323.0, "optB88-vdW": 323.0}, {"member": "Ti(CH3CH(CH3)O)4", "note": "None up to 923 K in RPBE. Any metal from the precursor by itself grows at this compound face's rates, though it would soon cover the face, so such growth may be false. The precursor's carbon has no sink in the model's main runs, so any that stays shuts the face, and limits the growth by assumption. A lack of deposition by the precursor alone, or a window's upper end, is therefore no sign that it's stable. In the other limit, if its carbon can also become graphite with no barrier, which may be too easy, the precursor alone first goes on depositing at 200 °C in rev-vdW-DF2. Only bare C atoms and chains become graphite, so any other fragments can jam the face, and delay that by over 100 K.", "rev-vdW-DF2": 398.0, "r²SCAN+rVV10": 448.0, "optB88-vdW": 448.0}, {"member": "Ti(N(CH3)2)2Cl2", "note": "None up to 923 K in RPBE. Perhaps lower in rev-vdW-DF2, r²SCAN+rVV10 and optB88-vdW. Any metal from the precursor by itself grows at this compound face's rates, though it would soon cover the face, so such growth may be false. The precursor's carbon has no sink in the model's main runs, so any that stays shuts the face, and limits the growth by assumption. A lack of deposition by the precursor alone, or a window's upper end, is therefore no sign that it's stable. Only bare C atoms and chains become graphite, so any other fragments can jam the face, and delay that by over 100 K.", "rev-vdW-DF2": 323.0, "r²SCAN+rVV10": 323.0, "optB88-vdW": 323.0}, {"member": "Ti(N(CH3)2)3Cp", "note": "None up to 923 K in RPBE. Perhaps lower in rev-vdW-DF2, r²SCAN+rVV10 and optB88-vdW. With shared crowding, none. The precursor's carbon has no sink in the model's main runs, so any that stays shuts the face, and limits the growth by assumption. A lack of deposition by the precursor alone, or a window's upper end, is therefore no sign that it's stable. In the other limit, if its carbon can also become graphite with no barrier, which may be too easy, the precursor alone first goes on depositing at 575 °C in rev-vdW-DF2. Only bare C atoms and chains become graphite, so any other fragments can jam the face, and delay that by over 100 K.", "rev-vdW-DF2": 323.0, "r²SCAN+rVV10": 323.0, "optB88-vdW": 323.0}, {"member": "Ti(N(CH3)2)4", "note": "None up to 923 K in RPBE. Perhaps lower in rev-vdW-DF2, r²SCAN+rVV10 and optB88-vdW. The precursor's carbon has no sink in the model's main runs, so any that stays shuts the face, and limits the growth by assumption. A lack of deposition by the precursor alone, or a window's upper end, is therefore no sign that it's stable. In the other limit, if its carbon can also become graphite with no barrier, which may be too easy, the precursor alone first goes on depositing at 600 °C in rev-vdW-DF2. Only bare C atoms and chains become graphite, so any other fragments can jam the face, and delay that by over 100 K.", "rev-vdW-DF2": 323.0, "r²SCAN+rVV10": 323.0, "optB88-vdW": 323.0}, {"member": "TiCpCl3", "note": "None up to 923 K in RPBE. With shared crowding, 798 K. The precursor's carbon has no sink in the model's main runs, so any that stays shuts the face, and limits the growth by assumption. A lack of deposition by the precursor alone, or a window's upper end, is therefore no sign that it's stable. In the other limit, if its carbon can also become graphite with no barrier, which may be too easy, the precursor alone first goes on depositing at 475 °C in rev-vdW-DF2. Only bare C atoms and chains become graphite, so any other fragments can jam the face, and delay that by over 100 K. Near or below the simulated amounts of Cl*, DFT's layers rebuild the face or react, so their saturation is unsure, and a real face may go on reacting.", "rev-vdW-DF2": 598.0, "r²SCAN+rVV10": 598.0, "optB88-vdW": 573.0}], "agreement": {"margin": 25.0, "all methods": {"on_each_member's_sign": {"agree": 8, "disagree": 0}, "on_each_pair's_order": {"agree": 17, "disagree": 0, "too_close_to_tell": 11}}, "r²SCAN+rVV10 against rev-vdW-DF2": {"on_each_member's_sign": {"agree": 8, "disagree": 0}, "on_each_pair's_order": {"agree": 17, "disagree": 0, "too_close_to_tell": 11}, "mean_difference": 12.5, "mean_absolute_difference_as_percent_of_the_mean_size": 3.1, "mean_absolute_difference_in_changes_between_members_as_percent_of_their_mean_size": 16.2}, "optB88-vdW against rev-vdW-DF2": {"on_each_member's_sign": {"agree": 8, "disagree": 0}, "on_each_pair's_order": {"agree": 17, "disagree": 0, "too_close_to_tell": 11}, "mean_difference": 9.38, "mean_absolute_difference_as_percent_of_the_mean_size": 3.9, "mean_absolute_difference_in_changes_between_members_as_percent_of_their_mean_size": 20.9}}}, {"quantity": "the lowest temperature at which the precursor by itself goes on depositing if its carbon can also become graphite with no barrier, in K", "methods_and_checks": ["Our own mean-field simulations of thermal ALD on one face of the film, every 25 °C from 50 to 650 °C, with rate constants from plane-wave DFT: rev-vdW-DF2's structures and vibrations, and each functional's single points. Doses are 10 Pa of the precursor for 2 s and 100 Pa of each co-reactant for 10 s. optB88-vdW is close kin to rev-vdW-DF2, and RPBE has no dispersion, which can give a molecule a false barrier to landing. The model has only the film's own surface and buries free carbon only where a quantity says so, so it can miss the decomposition that ends a real window. It assumes that by-products never return, so that an uphill cycle can run, that a dose of Si or B limits itself, and that just one layer of a compound film can react in a cycle, and mixes freely. It also assumes that H and a co-reactant's own species don't crowd the precursor's, though in DFT's layers they do. Many windows rest on that, so a note gives rev-vdW-DF2's value with shared crowding where it differs. Each cycle has its own list of steps, whose choice can change a carbon-bearing precursor's growth hundreds of times, and decide whether there is any. A full layer can jam, since a step's products need their whole size in it, which can give a false lack of growth. Growth can be very sensitive to those sizes: making one residue 7% smaller cut one cycle's a hundredfold, and giving fragments that differ only in H their own sizes, in place of one, moved some onsets by over 200 K, in several functionals alike. Growth counts as the film's where it's near its composition, the precursor doesn't go on depositing with its residues, and no one foreign solid stays favoured, with over one atom a nm² of its foreign elements on the face, through all the doses (in unlimited growth, the precursor's) of the last cycle, or of most of the last ones where they swing. One usually is after some dose, so a real film may be impure. Growth doesn't count as self-limited where a longer dose of the precursor, or of a co-reactant with Al or Zn, was found to raise the deposit steeply, to several layers. All four functionals put every checked deposition from a halide, a carbonyl or RuO4 too far uphill, by about half of its enthalpy's mean size, so a lack of growth, or etching, may be false even where they agree. This model missed our pass mark against published processes (70% of each outcome right, and temperatures within 50 K, better than guessing their median and 75% in order). So did an earlier version, whose cases guided its changes. It ran at its own doses, on flat faces, and is fitted to no case, but wasn't built blind to any. Growth counted, self-limited or not, at any temperature that the paper tried, unless one foreign solid stayed favoured. The figures are rev-vdW-DF2's. Its new cases are too few for a pass. Of 6 processes that grew the metal, it grew it in 3, but all of those are just old cases with one more dose. In 6 that grew an oxide or a nitride, it grew no metal, but nothing else either. For 7 precursors, its temperatures of decomposition were a mean 219 K from the published ones (42% of the absolute temperature; +162 K with its sign), or 120 K (23%; +40 K) if their carbon can become graphite, against 85 K for guessing their median. Many of the published ones are only upper bounds, and one is disputed. On the old cases, which are no test of the changes, it grew the metal in 19 of the 24 that did (RPBE in 4, and rev-vdW-DF2 in 2 if every adsorbate crowds every other), and wrongly in 3 of the 11 that didn't. It was off by 78 K (16%; +58 K) in 18 lowest reported temperatures of growth, against 47 K for guessing, and by 267 K (50%; +255 K) in 8 of decomposition, or 126 K (24%; +37 K) with graphite, against 86 K. Temperatures outside 50 to 650 °C count as those ends, and without graphite 9 of the 15 precursors didn't decompose below 650 °C. Most of the processes that grew the metal burn the ligands of Ru, Rh or Ir, and none confirms the model's growth from a chloride, or of a silicide or an aluminide. The model also missed our pass mark on published processes for Co, Cu, Ni, Pt, W and four nitrides, with no silicide or aluminide among them. They were listed beforehand, but the model was then changed after runs on closely related cycles, and a few weren't calculated. In rev-vdW-DF2 it grew the metal in 13 of 15 that did (7 if every adsorbate crowds every other, and 4 in RPBE), though two of those were only a Cu precursor's own decomposition. The count stayed at 13 until more of nitrogen's steps were added, which made it 14, but that came after these results had been seen, so the gain is no test. It grew the metal in just 2 of 12 more that had been set aside as poorer tests. It grew a conducting nitride in 2 of 10 that did, and only from 450 °C. Of 28 that gave an oxide, another nitride or nothing, it wrongly grew the conductor in 11 (4 with that crowding), and nothing in 14. With O₂ or O₃ as the only co-reactant, all 12 processes of Co, Cu, Ni and W really gave oxides, but it gave the metal in 7. It was off by a mean 122 K (23% of the absolute temperature; +89 K with its sign) in 11 lowest reported temperatures of growth, most of all on the nitrides, against 79 K for guessing their median. In 11 temperatures of decomposition, many only bounds and none on Cu or Ni, it was off by 264 K (51%; +264 K), or 135 K (26%; +84 K) with graphite, against 66 K. Those figures count as 650 °C the 2 that didn't grow below that, and the 7 that didn't decompose (1 with graphite)."], "members": [{"member": "Ti(C6H6)2", "note": "No temperature can be given in RPBE. Any metal from the precursor by itself grows at this compound face's rates, though it would soon cover the face, so such growth may be false. The precursor's carbon has no sink in the model's main runs, so any that stays shuts the face, and limits the growth by assumption. A lack of deposition by the precursor alone, or a window's upper end, is therefore no sign that it's stable. In the other limit, if its carbon can also become graphite with no barrier, which may be too easy, the precursor alone first goes on depositing at 400 °C in rev-vdW-DF2. Only bare C atoms and chains become graphite, so any other fragments can jam the face, and delay that by over 100 K.", "rev-vdW-DF2": 673.0, "r²SCAN+rVV10": 698.0, "optB88-vdW": 648.0}, {"member": "Ti(CH3)2Cp2", "note": "No temperature can be given in RPBE. With shared crowding, none. The precursor's carbon has no sink in the model's main runs, so any that stays shuts the face, and limits the growth by assumption. A lack of deposition by the precursor alone, or a window's upper end, is therefore no sign that it's stable. In the other limit, if its carbon can also become graphite with no barrier, which may be too easy, the precursor alone first goes on depositing at 500 °C in rev-vdW-DF2. Only bare C atoms and chains become graphite, so any other fragments can jam the face, and delay that by over 100 K.", "rev-vdW-DF2": 773.0, "r²SCAN+rVV10": 798.0, "optB88-vdW": 748.0}, {"member": "Ti(CH3)Cl3", "note": "No temperature can be given in RPBE. With shared crowding, 498 K. The precursor's carbon has no sink in the model's main runs, so any that stays shuts the face, and limits the growth by assumption. A lack of deposition by the precursor alone, or a window's upper end, is therefore no sign that it's stable. In the other limit, if its carbon can also become graphite with no barrier, which may be too easy, the precursor alone first goes on depositing at 200 °C in rev-vdW-DF2. Only bare C atoms and chains become graphite, so any other fragments can jam the face, and delay that by over 100 K. In optB88-vdW the equations couldn't be integrated at some temperatures up to 400 °C, which count as giving no growth. Near or below the simulated amounts of Cl*, DFT's layers rebuild the face or react, so their saturation is unsure, and a real face may go on reacting.", "rev-vdW-DF2": 473.0, "r²SCAN+rVV10": 523.0, "optB88-vdW": 473.0}, {"member": "Ti(CH3CH(CH3)O)4", "note": "No temperature can be given in RPBE. With shared crowding, 498 K. Any metal from the precursor by itself grows at this compound face's rates, though it would soon cover the face, so such growth may be false. The precursor's carbon has no sink in the model's main runs, so any that stays shuts the face, and limits the growth by assumption. A lack of deposition by the precursor alone, or a window's upper end, is therefore no sign that it's stable. In the other limit, if its carbon can also become graphite with no barrier, which may be too easy, the precursor alone first goes on depositing at 200 °C in rev-vdW-DF2. Only bare C atoms and chains become graphite, so any other fragments can jam the face, and delay that by over 100 K.", "rev-vdW-DF2": 473.0, "r²SCAN+rVV10": 523.0, "optB88-vdW": 498.0}, {"member": "Ti(N(CH3)2)2Cl2", "note": "No temperature can be given in RPBE. With shared crowding, 798 K. Any metal from the precursor by itself grows at this compound face's rates, though it would soon cover the face, so such growth may be false. The precursor's carbon has no sink in the model's main runs, so any that stays shuts the face, and limits the growth by assumption. A lack of deposition by the precursor alone, or a window's upper end, is therefore no sign that it's stable. Only bare C atoms and chains become graphite, so any other fragments can jam the face, and delay that by over 100 K.", "rev-vdW-DF2": 448.0, "r²SCAN+rVV10": 548.0, "optB88-vdW": 523.0}, {"member": "Ti(N(CH3)2)3Cp", "note": "No temperature can be given in RPBE. With shared crowding, none. The precursor's carbon has no sink in the model's main runs, so any that stays shuts the face, and limits the growth by assumption. A lack of deposition by the precursor alone, or a window's upper end, is therefore no sign that it's stable. In the other limit, if its carbon can also become graphite with no barrier, which may be too easy, the precursor alone first goes on depositing at 575 °C in rev-vdW-DF2. Only bare C atoms and chains become graphite, so any other fragments can jam the face, and delay that by over 100 K.", "rev-vdW-DF2": 848.0, "r²SCAN+rVV10": 923.0, "optB88-vdW": 848.0}, {"member": "Ti(N(CH3)2)4", "note": "No temperature can be given in RPBE. With shared crowding, none. The precursor's carbon has no sink in the model's main runs, so any that stays shuts the face, and limits the growth by assumption. A lack of deposition by the precursor alone, or a window's upper end, is therefore no sign that it's stable. In the other limit, if its carbon can also become graphite with no barrier, which may be too easy, the precursor alone first goes on depositing at 600 °C in rev-vdW-DF2. Only bare C atoms and chains become graphite, so any other fragments can jam the face, and delay that by over 100 K.", "rev-vdW-DF2": 873.0, "r²SCAN+rVV10": 923.0, "optB88-vdW": 898.0}, {"member": "TiCpCl3", "note": "No temperature can be given in RPBE. The precursor's carbon has no sink in the model's main runs, so any that stays shuts the face, and limits the growth by assumption. A lack of deposition by the precursor alone, or a window's upper end, is therefore no sign that it's stable. In the other limit, if its carbon can also become graphite with no barrier, which may be too easy, the precursor alone first goes on depositing at 475 °C in rev-vdW-DF2. Only bare C atoms and chains become graphite, so any other fragments can jam the face, and delay that by over 100 K. Near or below the simulated amounts of Cl*, DFT's layers rebuild the face or react, so their saturation is unsure, and a real face may go on reacting.", "rev-vdW-DF2": 748.0, "r²SCAN+rVV10": 623.0, "optB88-vdW": 573.0}], "agreement": {"margin": 25.0, "all methods": {"on_each_member's_sign": {"agree": 8, "disagree": 0}, "on_each_pair's_order": {"agree": 22, "disagree": 1, "too_close_to_tell": 5}}, "r²SCAN+rVV10 against rev-vdW-DF2": {"on_each_member's_sign": {"agree": 8, "disagree": 0}, "on_each_pair's_order": {"agree": 22, "disagree": 1, "too_close_to_tell": 5}, "mean_difference": 31.2, "mean_absolute_difference_as_percent_of_the_mean_size": 9.4, "mean_absolute_difference_in_changes_between_members_as_percent_of_their_mean_size": 32.6}, "optB88-vdW against rev-vdW-DF2": {"on_each_member's_sign": {"agree": 8, "disagree": 0}, "on_each_pair's_order": {"agree": 22, "disagree": 1, "too_close_to_tell": 5}, "mean_difference": -12.5, "mean_absolute_difference_as_percent_of_the_mean_size": 6.6, "mean_absolute_difference_in_changes_between_members_as_percent_of_their_mean_size": 36.9}}}, {"quantity": "the width of the film's window of self-limited growth up to 400 °C, in K (25 for each temperature in it)", "methods_and_checks": ["Our own mean-field simulations of thermal ALD on one face of the film, every 25 °C from 50 to 650 °C, with rate constants from plane-wave DFT: rev-vdW-DF2's structures and vibrations, and each functional's single points. Doses are 10 Pa of the precursor for 2 s and 100 Pa of each co-reactant for 10 s. optB88-vdW is close kin to rev-vdW-DF2, and RPBE has no dispersion, which can give a molecule a false barrier to landing. The model has only the film's own surface and buries free carbon only where a quantity says so, so it can miss the decomposition that ends a real window. It assumes that by-products never return, so that an uphill cycle can run, that a dose of Si or B limits itself, and that just one layer of a compound film can react in a cycle, and mixes freely. It also assumes that H and a co-reactant's own species don't crowd the precursor's, though in DFT's layers they do. Many windows rest on that, so a note gives rev-vdW-DF2's value with shared crowding where it differs. Each cycle has its own list of steps, whose choice can change a carbon-bearing precursor's growth hundreds of times, and decide whether there is any. A full layer can jam, since a step's products need their whole size in it, which can give a false lack of growth. Growth can be very sensitive to those sizes: making one residue 7% smaller cut one cycle's a hundredfold, and giving fragments that differ only in H their own sizes, in place of one, moved some onsets by over 200 K, in several functionals alike. Growth counts as the film's where it's near its composition, the precursor doesn't go on depositing with its residues, and no one foreign solid stays favoured, with over one atom a nm² of its foreign elements on the face, through all the doses (in unlimited growth, the precursor's) of the last cycle, or of most of the last ones where they swing. One usually is after some dose, so a real film may be impure. Growth doesn't count as self-limited where a longer dose of the precursor, or of a co-reactant with Al or Zn, was found to raise the deposit steeply, to several layers. All four functionals put every checked deposition from a halide, a carbonyl or RuO4 too far uphill, by about half of its enthalpy's mean size, so a lack of growth, or etching, may be false even where they agree. This model missed our pass mark against published processes (70% of each outcome right, and temperatures within 50 K, better than guessing their median and 75% in order). So did an earlier version, whose cases guided its changes. It ran at its own doses, on flat faces, and is fitted to no case, but wasn't built blind to any. Growth counted, self-limited or not, at any temperature that the paper tried, unless one foreign solid stayed favoured. The figures are rev-vdW-DF2's. Its new cases are too few for a pass. Of 6 processes that grew the metal, it grew it in 3, but all of those are just old cases with one more dose. In 6 that grew an oxide or a nitride, it grew no metal, but nothing else either. For 7 precursors, its temperatures of decomposition were a mean 219 K from the published ones (42% of the absolute temperature; +162 K with its sign), or 120 K (23%; +40 K) if their carbon can become graphite, against 85 K for guessing their median. Many of the published ones are only upper bounds, and one is disputed. On the old cases, which are no test of the changes, it grew the metal in 19 of the 24 that did (RPBE in 4, and rev-vdW-DF2 in 2 if every adsorbate crowds every other), and wrongly in 3 of the 11 that didn't. It was off by 78 K (16%; +58 K) in 18 lowest reported temperatures of growth, against 47 K for guessing, and by 267 K (50%; +255 K) in 8 of decomposition, or 126 K (24%; +37 K) with graphite, against 86 K. Temperatures outside 50 to 650 °C count as those ends, and without graphite 9 of the 15 precursors didn't decompose below 650 °C. Most of the processes that grew the metal burn the ligands of Ru, Rh or Ir, and none confirms the model's growth from a chloride, or of a silicide or an aluminide. The model also missed our pass mark on published processes for Co, Cu, Ni, Pt, W and four nitrides, with no silicide or aluminide among them. They were listed beforehand, but the model was then changed after runs on closely related cycles, and a few weren't calculated. In rev-vdW-DF2 it grew the metal in 13 of 15 that did (7 if every adsorbate crowds every other, and 4 in RPBE), though two of those were only a Cu precursor's own decomposition. The count stayed at 13 until more of nitrogen's steps were added, which made it 14, but that came after these results had been seen, so the gain is no test. It grew the metal in just 2 of 12 more that had been set aside as poorer tests. It grew a conducting nitride in 2 of 10 that did, and only from 450 °C. Of 28 that gave an oxide, another nitride or nothing, it wrongly grew the conductor in 11 (4 with that crowding), and nothing in 14. With O₂ or O₃ as the only co-reactant, all 12 processes of Co, Cu, Ni and W really gave oxides, but it gave the metal in 7. It was off by a mean 122 K (23% of the absolute temperature; +89 K with its sign) in 11 lowest reported temperatures of growth, most of all on the nitrides, against 79 K for guessing their median. In 11 temperatures of decomposition, many only bounds and none on Cu or Ni, it was off by 264 K (51%; +264 K), or 135 K (26%; +84 K) with graphite, against 66 K. Those figures count as 650 °C the 2 that didn't grow below that, and the 7 that didn't decompose (1 with graphite)."], "members": [{"member": "Ti(C6H6)2", "note": "Any metal from the precursor by itself grows at this compound face's rates, though it would soon cover the face, so such growth may be false. The precursor's carbon has no sink in the model's main runs, so any that stays shuts the face, and limits the growth by assumption. A lack of deposition by the precursor alone, or a window's upper end, is therefore no sign that it's stable. In the other limit, if its carbon can also become graphite with no barrier, which may be too easy, the precursor alone first goes on depositing at 400 °C in rev-vdW-DF2. Only bare C atoms and chains become graphite, so any other fragments can jam the face, and delay that by over 100 K. ", "rev-vdW-DF2": 0.0, "r²SCAN+rVV10": 0.0, "optB88-vdW": 0.0, "RPBE": 0.0}, {"member": "Ti(CH3)2Cp2", "note": "The precursor's carbon has no sink in the model's main runs, so any that stays shuts the face, and limits the growth by assumption. A lack of deposition by the precursor alone, or a window's upper end, is therefore no sign that it's stable. In the other limit, if its carbon can also become graphite with no barrier, which may be too easy, the precursor alone first goes on depositing at 500 °C in rev-vdW-DF2. Only bare C atoms and chains become graphite, so any other fragments can jam the face, and delay that by over 100 K. ", "rev-vdW-DF2": 0.0, "r²SCAN+rVV10": 0.0, "optB88-vdW": 0.0, "RPBE": 0.0}, {"member": "Ti(CH3)Cl3", "note": "The precursor's carbon has no sink in the model's main runs, so any that stays shuts the face, and limits the growth by assumption. A lack of deposition by the precursor alone, or a window's upper end, is therefore no sign that it's stable. In the other limit, if its carbon can also become graphite with no barrier, which may be too easy, the precursor alone first goes on depositing at 200 °C in rev-vdW-DF2. Only bare C atoms and chains become graphite, so any other fragments can jam the face, and delay that by over 100 K. In optB88-vdW the equations couldn't be integrated at some temperatures up to 400 °C, which count as giving no growth. Near or below the simulated amounts of Cl* and SiCl*, DFT's layers rebuild the face or react, so their saturation is unsure, and a real face may go on reacting.", "rev-vdW-DF2": 0.0, "r²SCAN+rVV10": 0.0, "optB88-vdW": 0.0, "RPBE": 0.0}, {"member": "Ti(CH3CH(CH3)O)4", "note": "Any metal from the precursor by itself grows at this compound face's rates, though it would soon cover the face, so such growth may be false. The precursor's carbon has no sink in the model's main runs, so any that stays shuts the face, and limits the growth by assumption. A lack of deposition by the precursor alone, or a window's upper end, is therefore no sign that it's stable. In the other limit, if its carbon can also become graphite with no barrier, which may be too easy, the precursor alone first goes on depositing at 200 °C in rev-vdW-DF2. Only bare C atoms and chains become graphite, so any other fragments can jam the face, and delay that by over 100 K. ", "rev-vdW-DF2": 0.0, "r²SCAN+rVV10": 0.0, "optB88-vdW": 0.0, "RPBE": 0.0}, {"member": "Ti(N(CH3)2)2Cl2", "note": "Any metal from the precursor by itself grows at this compound face's rates, though it would soon cover the face, so such growth may be false. The precursor's carbon has no sink in the model's main runs, so any that stays shuts the face, and limits the growth by assumption. A lack of deposition by the precursor alone, or a window's upper end, is therefore no sign that it's stable. Only bare C atoms and chains become graphite, so any other fragments can jam the face, and delay that by over 100 K. ", "rev-vdW-DF2": 0.0, "r²SCAN+rVV10": 0.0, "optB88-vdW": 0.0, "RPBE": 0.0}, {"member": "Ti(N(CH3)2)3Cp", "note": "The precursor's carbon has no sink in the model's main runs, so any that stays shuts the face, and limits the growth by assumption. A lack of deposition by the precursor alone, or a window's upper end, is therefore no sign that it's stable. In the other limit, if its carbon can also become graphite with no barrier, which may be too easy, the precursor alone first goes on depositing at 575 °C in rev-vdW-DF2. Only bare C atoms and chains become graphite, so any other fragments can jam the face, and delay that by over 100 K. ", "rev-vdW-DF2": 0.0, "r²SCAN+rVV10": 0.0, "optB88-vdW": 0.0, "RPBE": 0.0}, {"member": "Ti(N(CH3)2)4", "note": "The precursor's carbon has no sink in the model's main runs, so any that stays shuts the face, and limits the growth by assumption. A lack of deposition by the precursor alone, or a window's upper end, is therefore no sign that it's stable. In the other limit, if its carbon can also become graphite with no barrier, which may be too easy, the precursor alone first goes on depositing at 600 °C in rev-vdW-DF2. Only bare C atoms and chains become graphite, so any other fragments can jam the face, and delay that by over 100 K. ", "rev-vdW-DF2": 0.0, "r²SCAN+rVV10": 0.0, "optB88-vdW": 0.0, "RPBE": 0.0}, {"member": "TiBr4", "rev-vdW-DF2": 0.0, "r²SCAN+rVV10": 0.0, "optB88-vdW": 0.0, "RPBE": 0.0}, {"member": "TiCl4", "note": "Near or below the simulated amounts of Cl* and SiCl*, DFT's layers rebuild the face or react, so their saturation is unsure, and a real face may go on reacting.", "rev-vdW-DF2": 0.0, "r²SCAN+rVV10": 0.0, "optB88-vdW": 0.0, "RPBE": 0.0}, {"member": "TiCpCl3", "note": "The precursor's carbon has no sink in the model's main runs, so any that stays shuts the face, and limits the growth by assumption. A lack of deposition by the precursor alone, or a window's upper end, is therefore no sign that it's stable. In the other limit, if its carbon can also become graphite with no barrier, which may be too easy, the precursor alone first goes on depositing at 475 °C in rev-vdW-DF2. Only bare C atoms and chains become graphite, so any other fragments can jam the face, and delay that by over 100 K. Near or below the simulated amounts of Cl* and SiCl*, DFT's layers rebuild the face or react, so their saturation is unsure, and a real face may go on reacting.", "rev-vdW-DF2": 0.0, "r²SCAN+rVV10": 0.0, "optB88-vdW": 0.0, "RPBE": 0.0}, {"member": "TiF4", "note": "With shared crowding, 0 K. TiF3 leaves as fast as its vapour pressure in the model allows at 375 to 450 °C in r²SCAN+rVV10; 325 to 350 °C in optB88-vdW. That rate is an upper bound, and the pressure can be several powers of ten off, so any etching, onset or end of growth there is unsure. Such swings need the model's uniform layer, and may not be real. In rev-vdW-DF2 at 325 to 400 °C a dose converts or removes nearly all of the main solid in the one layer within reach, so with a deeper reach it might go on. Near or below the simulated amounts of Cl*, DFT's layers rebuild the face or react, so their saturation is unsure, and a real face may go on reacting.", "r²SCAN+rVV10": 150.0, "RPBE": 0.0}, {"member": "TiI4", "note": "Up to 400 °C the film is etched as TiI3 (which is assumed to be as volatile as TiBr3) in only some functionals (400 °C in RPBE), so that may be their error.", "rev-vdW-DF2": 0.0, "r²SCAN+rVV10": 0.0, "optB88-vdW": 0.0, "RPBE": 0.0}]}]}